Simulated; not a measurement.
{"series": "Thermal ALD from MoO2Br2 and Al(CH3)3", "what_changes": "the film or its face", "about": "These values are gathered from the members' own records, and the series may have further members that aren't given here. A pair of members is compared in the methods that have both. The methods disagree on it if two put it in opposite orders, each by more than any stated margin, and it's otherwise too close to tell if one is within that margin. Signs are counted likewise. A percentage is null where the mean size is within the margin. Agreement between methods doesn't show that they're right.", "quantities": [{"quantity": "the width of the film's window of self-limited growth up to 400 °C, in K (25 for each temperature in it)", "methods_and_checks": ["Our own mean-field simulations of thermal ALD on one face of the film, every 25 °C from 50 to 650 °C, with rate constants from plane-wave DFT: rev-vdW-DF2's structures and vibrations, and each functional's single points. Doses are 10 Pa of the precursor for 2 s and 100 Pa of each co-reactant for 10 s. optB88-vdW is close kin to rev-vdW-DF2, and RPBE has no dispersion, which can give a molecule a false barrier to landing. The model has only the film's own surface and buries free carbon only where a quantity says so, so it can miss the decomposition that ends a real window. It assumes that by-products never return, so that an uphill cycle can run, that a dose of Si or B limits itself, and that just one layer of a compound film can react in a cycle, and mixes freely. It also assumes that H and a co-reactant's own species don't crowd the precursor's, though in DFT's layers they do. Many windows rest on that, so a note gives rev-vdW-DF2's value with shared crowding where it differs. Each cycle has its own list of steps, whose choice can change a carbon-bearing precursor's growth hundreds of times, and decide whether there is any. A full layer can jam, since a step's products need their whole size in it, which can give a false lack of growth. Growth can be very sensitive to those sizes: making one residue 7% smaller cut one cycle's a hundredfold, and giving fragments that differ only in H their own sizes, in place of one, moved some onsets by over 200 K, in several functionals alike. Growth counts as the film's where it's near its composition, the precursor doesn't go on depositing with its residues, and no one foreign solid stays favoured, with over one atom a nm² of its foreign elements on the face, through all the doses (in unlimited growth, the precursor's) of the last cycle, or of most of the last ones where they swing. One usually is after some dose, so a real film may be impure. Growth doesn't count as self-limited where a longer dose of the precursor, or of a co-reactant with Al or Zn, was found to raise the deposit steeply, to several layers. All four functionals put every checked deposition from a halide, a carbonyl or RuO4 too far uphill, by about half of its enthalpy's mean size, so a lack of growth, or etching, may be false even where they agree. This model missed our pass mark against published processes (70% of each outcome right, and temperatures within 50 K, better than guessing their median and 75% in order). So did an earlier version, whose cases guided its changes. It ran at its own doses, on flat faces, and is fitted to no case, but wasn't built blind to any. Growth counted, self-limited or not, at any temperature that the paper tried, unless one foreign solid stayed favoured. The figures are rev-vdW-DF2's. Its new cases are too few for a pass. Of 6 processes that grew the metal, it grew it in 3, but all of those are just old cases with one more dose. In 6 that grew an oxide or a nitride, it grew no metal, but nothing else either. For 7 precursors, its temperatures of decomposition were a mean 219 K from the published ones (42% of the absolute temperature; +162 K with its sign), or 120 K (23%; +40 K) if their carbon can become graphite, against 85 K for guessing their median. Many of the published ones are only upper bounds, and one is disputed. On the old cases, which are no test of the changes, it grew the metal in 19 of the 24 that did (RPBE in 4, and rev-vdW-DF2 in 2 if every adsorbate crowds every other), and wrongly in 3 of the 11 that didn't. It was off by 78 K (16%; +58 K) in 18 lowest reported temperatures of growth, against 47 K for guessing, and by 267 K (50%; +255 K) in 8 of decomposition, or 126 K (24%; +37 K) with graphite, against 86 K. Temperatures outside 50 to 650 °C count as those ends, and without graphite 9 of the 15 precursors didn't decompose below 650 °C. Most of the processes that grew the metal burn the ligands of Ru, Rh or Ir, and none confirms the model's growth from a chloride, or of a silicide or an aluminide. The model also missed our pass mark on published processes for Co, Cu, Ni, Pt, W and four nitrides, with no silicide or aluminide among them. They were listed beforehand, but the model was then changed after runs on closely related cycles, and a few weren't calculated. In rev-vdW-DF2 it grew the metal in 13 of 15 that did (7 if every adsorbate crowds every other, and 4 in RPBE), though two of those were only a Cu precursor's own decomposition. The count stayed at 13 until more of nitrogen's steps were added, which made it 14, but that came after these results had been seen, so the gain is no test. It grew the metal in just 2 of 12 more that had been set aside as poorer tests. It grew a conducting nitride in 2 of 10 that did, and only from 450 °C. Of 28 that gave an oxide, another nitride or nothing, it wrongly grew the conductor in 11 (4 with that crowding), and nothing in 14. With O₂ or O₃ as the only co-reactant, all 12 processes of Co, Cu, Ni and W really gave oxides, but it gave the metal in 7. It was off by a mean 122 K (23% of the absolute temperature; +89 K with its sign) in 11 lowest reported temperatures of growth, most of all on the nitrides, against 79 K for guessing their median. In 11 temperatures of decomposition, many only bounds and none on Cu or Ni, it was off by 264 K (51%; +264 K), or 135 K (26%; +84 K) with graphite, against 66 K. Those figures count as 650 °C the 2 that didn't grow below that, and the 7 that didn't decompose (1 with graphite)."], "members": [{"member": "Mo(110)", "note": "MoO2Br leaves as fast as its vapour pressure in the model allows at 500 °C in optB88-vdW. That rate is an upper bound, and the pressure can be several powers of ten off, so any etching, onset or end of growth there is unsure. Near or below the simulated amounts of O*, DFT's layers rebuild the face or react, so their saturation is unsure, and a real face may go on reacting.", "rev-vdW-DF2": 0.0, "r²SCAN+rVV10": 0.0, "optB88-vdW": 0.0, "RPBE": 0.0}, {"member": "Mo(111)", "note": "MoO2Br or MoO3 leaves as fast as its vapour pressure in the model allows at 475 and 625 to 650 °C in rev-vdW-DF2; 500 to 600 °C in r²SCAN+rVV10; 500 to 575 °C in optB88-vdW. That rate is an upper bound, and the pressure can be several powers of ten off, so any etching, onset or end of growth there is unsure. At 400 °C in RPBE the cycles don't settle, but swing, and their mean is given. Such swings need the model's uniform layer, and may not be real. In rev-vdW-DF2 at 50 to 650 °C the cycles leave over 1.5 units of adsorbed oxide on each nm². Its crowding is from DFT's layers, which from 5 or 6 units a nm² are two storeys of linked oxide, so a real face may go on oxidising. Those curves are unsure among O*, and any oxyhalides keep their footprints. ", "rev-vdW-DF2": 0.0, "r²SCAN+rVV10": 0.0, "optB88-vdW": 0.0, "RPBE": 0.0}, {"member": "Mo(321)", "note": "In the model all sites are alike, and each fragment and top has the best place that was found, so on this face every site can act as the step's edge, and the terraces have no paths of their own. In rev-vdW-DF2 at 75 to 100 °C the cycles leave over 1.5 units of adsorbed oxide on each nm². It's crowded by its footprint, a rough rule on which the growth can depend strongly. Near or below the simulated amounts of C* and O*, DFT's layers rebuild the face or react, so their saturation is unsure, and a real face may go on reacting.", "rev-vdW-DF2": 0.0, "r²SCAN+rVV10": 0.0, "optB88-vdW": 0.0, "RPBE": 0.0}], "agreement": {"margin": 25.0, "all methods but RPBE": {"on_each_member's_sign": {"agree": 0, "disagree": 0, "too_close_to_tell": 3}, "on_each_pair's_order": {"agree": 0, "disagree": 0, "too_close_to_tell": 3}}, "all methods": {"on_each_member's_sign": {"agree": 0, "disagree": 0, "too_close_to_tell": 3}, "on_each_pair's_order": {"agree": 0, "disagree": 0, "too_close_to_tell": 3}}, "r²SCAN+rVV10 against rev-vdW-DF2": {"on_each_member's_sign": {"agree": 0, "disagree": 0, "too_close_to_tell": 3}, "on_each_pair's_order": {"agree": 0, "disagree": 0, "too_close_to_tell": 3}, "mean_difference": 0.0, "mean_absolute_difference_as_percent_of_the_mean_size": null, "mean_absolute_difference_in_changes_between_members_as_percent_of_their_mean_size": null}, "optB88-vdW against rev-vdW-DF2": {"on_each_member's_sign": {"agree": 0, "disagree": 0, "too_close_to_tell": 3}, "on_each_pair's_order": {"agree": 0, "disagree": 0, "too_close_to_tell": 3}, "mean_difference": 0.0, "mean_absolute_difference_as_percent_of_the_mean_size": null, "mean_absolute_difference_in_changes_between_members_as_percent_of_their_mean_size": null}, "RPBE against rev-vdW-DF2": {"on_each_member's_sign": {"agree": 0, "disagree": 0, "too_close_to_tell": 3}, "on_each_pair's_order": {"agree": 0, "disagree": 0, "too_close_to_tell": 3}, "mean_difference": 0.0, "mean_absolute_difference_as_percent_of_the_mean_size": null, "mean_absolute_difference_in_changes_between_members_as_percent_of_their_mean_size": null}}}]}